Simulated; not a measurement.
{"material": "Pm-3m Ni₃Si(110) on Amm2 KNbO₃(010)", "family": "metals on semiconductors and insulators", "design": {"substrate": "KNbO3", "film": "Ni3Si", "fit": 1}, "method": "One abrupt interface between two stoichiometric slabs in vacuum, at 0 K, with the film strained to the substrate. Indices are on the axes of each space group's standard setting. Each crystal was relaxed beforehand in r²SCAN+rVV10 in VASP. The learned potential PET-MAD ranked its faces and endings, and with D3 chose the arrangement, and but for magnetic metals and some other magnets set the film's thinning and inner displacements and each slab's far face, which DFT holds as they are. r²SCAN+rVV10 in our DFT code (PAW, 480 eV, dipole correction) relaxed up to 6 Å on each side of the interface, and the same atoms of each slab alone, for up to three pairs of endings. The values are those of the pair with the highest work of separation less the cost of its two cuts, which is the potential's less what the bare slabs gain in DFT. Band edges are those of the unstrained bulk crystals in HSE06, plus any spin–orbit shift from r²SCAN in VASP, lined up by the atoms' potentials in each slab's middle, and followed to the interface along any field there.", "check_against_measurements": {"summary": "The barriers were compared with published measurements on 249 pairs, whatever face was measured and with a pair's two barriers related by its measured gap, and were 0.45 eV off for electrons and 0.53 for holes (root mean square), with the largest misses on wide gaps. Their differences between two substrates under one metal beat predicting none, though for electrons only narrowly without the gaps of over 5 eV, but those between two metals on one substrate didn't: they were 0.44 eV off against 0.38, though 70% of those measured at 0.2 eV or more had the right sign. The works were compared with those of 62 pairs, mostly from liquid drops on ceramics or glass and then raised by 28% (the median by which the solid metals' calculated surface energies exceed their liquids' measured surface tensions), and were 0.76 J/m² too high on average, most of all on nitrides, SiC and diamond, and their differences were worse than predicting none (1.04 against 0.54 J/m²). The dipole is unchecked. Where two metals' barriers were calculated to differ by 0.65 eV or more, the measured difference was typically a third of that, so a ranking of metals is the calculation's, and may not hold in real contacts. The 25 electron barriers that were calculated at 0.6 eV or less, with 1.5 eV or more for holes, were 0.5 eV too low on average. About a fifth of the library was added after this comparison: most of its magnets, ordered alloys and semimetals, every crystal of over 24 atoms, and those with Pr, Nd or a noble gas. Eleven electron barriers with those metals, seven of them Cr's, were then 0.77 eV off, or 0.43 without Cr on BN, which was 2.2 eV too low. Three more were stopped unfinished.", "properties": {"electron barrier": {"bar": "missed, with an error in a change of substrate of 0.63 eV, against a bar of 0.40 and 1.31 for predicting no change", "least_change_taken_as_resolved": "0.65 eV"}, "hole barrier": {"bar": "missed, with an error in a change of substrate of 0.80 eV, against a bar of 0.40 and 1.71 for predicting no change", "least_change_taken_as_resolved": "0.8 eV"}}, "failed": {"a barrier's change between two metals on one substrate": "an error of 0.44 eV, against a bar of 0.40 and 0.38 for predicting no change", "work of separation": "an error in a change of 1.04 J/m², against a bar of 0.45 and 0.54 for predicting no change"}}, "known_limit": "Against measurements of liquid metals on crystals with a gap, this method's works of separation did worse than predicting no change. They are those of ideal, clean faces, and can be many times the measured ones, above all on diamond, SiC and nitrides.", "warnings": ["Nothing tests how far the two crystals would react in time, or whether this interface could be grown. Other faces, endings or oxygen contents can give very different values."], "caution": "Some of these results are doubtful; see the notes after them.", "substrate": {"formula": "KNbO3", "space_group": "Amm2", "lattice_lengths_A": [3.965, 5.683, 5.701], "face": "(010)", "cells_in_the_ending": 1, "outer_planes_before_relaxing": "O, KNbO at 1.4 Å, O₂ at 2.8 Å (the cut goes through a plane of O₂, and leaves it partly filled, with O)", "on_the_relaxed_bare_face": "each element's outermost atom lies at a depth of 0.0 Å for O, 0.9 Å for K and 1.4 Å for Nb", "hse06_gap_eV": 3.29, "r2scan_rvv10_gap_without_spin_orbit_coupling_eV": 2.38, "spin_orbit_coupling_included": true, "bare_ionisation_energy_eV": 7.57, "bare_electron_affinity_eV": 4.28}, "film": {"formula": "Ni3Si", "space_group": "Pm-3m", "lattice_lengths_A": [3.458, 3.458, 3.458], "face": "(110)", "cells_in_the_ending": 1, "outer_planes_before_relaxing": "Ni₂, NiSi at 1.2 Å, Ni₂ at 2.4 Å", "on_the_relaxed_bare_face": "each element's outermost atom lies at a depth of 0.0 Å for Ni and 1.1 Å for Si", "note": "The lattice lengths are the unstrained crystal's, and the bare levels the strained film's.", "bare_work_function_eV": 4.44}, "fit": "4 cells of Ni₃Si(110) on 3 of KNbO₃(010), with [001] along [10-1], in 67.8 Å² and 185 atoms; the film is strained by +1.0% and −0.7% in the plane and +0.1% along its normal", "values": {"electron_barrier_eV": -0.1, "hole_barrier_eV": 3.39, "work_of_separation_J_per_m2": 1.35, "shortest_distance_across_A": 1.83, "interface_dipole_eV": 0.26}, "standard_errors": {"electron_barrier_eV": 0.2, "hole_barrier_eV": 0.2, "interface_dipole_eV": 0.2}, "definitions": {"electron_barrier_eV": "The substrate's conduction edge less the Fermi level.", "hole_barrier_eV": "The Fermi level less the substrate's valence edge.", "work_of_separation_J_per_m2": "The energy to part the interface into two relaxed slabs, with the film still strained.", "shortest_distance_across_A": "The shortest distance between an atom of the substrate and one of the film.", "interface_dipole_eV": "How far joining raises the film's levels against the substrate's, from where a common vacuum level puts them.", "standard_errors": "Rough allowances for tied endings, a field in a slab, charge in r²SCAN's bands or a semimetal's gap on the k-mesh. They aren't statistical, and leave out the method's own error."}, "search": ["the learned potential PET-MAD, with D3's dispersion, relaxed 32 placings of 3 pairs of endings, and has a work of separation of 1.32 J/m² for this one", "KNbO₃ ends, before relaxing and in one cell of its face, in O, KNbO at 1.4 Å, O₂ at 2.8 Å (the cut goes through a plane of O₂, and leaves it partly filled, with O)", "Ni₃Si ends, before relaxing and in one cell of its face, in Ni₂, NiSi at 1.2 Å, Ni₂ at 2.4 Å"], "other_endings": ["in the same DFT with Ni₃Si ending in Ni, NiSi at 1.2 Å, Ni₂ at 2.4 Å (the cut goes through a plane of Ni₂, and leaves it partly filled, with Ni), which ranks 0.26 J/m² behind: electron barrier −0.10 eV, hole barrier 3.40 eV, dipole −0.11 eV and work of separation 1.34 J/m², with a bare work function of 4.07 eV for Ni₃Si and Ni–O nearest across (its joined cell's furthest atom, of Ni, moved 2.38 Å; less sure, for charge in r²SCAN's own bands, a negative barrier, a rearranged joined cell and a rearranged bare slab)", "in the same DFT with Ni₃Si ending in NiSi, Ni₂ at 1.2 Å, NiSi at 2.4 Å, which ranks 0.28 J/m² behind: electron barrier −0.14 eV, hole barrier 3.43 eV, dipole +0.55 eV and work of separation 1.07 J/m², with a bare work function of 4.70 eV for Ni₃Si and Si–O nearest across (its joined cell's furthest atom, of O, moved 0.38 Å; less sure, for charge in r²SCAN's own bands and a negative barrier)"], "bonding": "shortest distance across 1.83 Å (Ni–O, the film's atom first); contacts within 1.17 times their covalent radii and 0.7 Å of both atoms' shortest: Ni–O 8.8 per nm² at 1.83–2.05 Å, Ni–K 4.4 per nm² at 3.12–3.73 Å, Ni–Nb 1.5 per nm² at 3.34 Å", "structure": {"cell_A": [[3.965, 5.701, 0.0], [-7.931, 5.701, 0.0], [0.0, 0.0, 46.08]], "symbols": "O K Nb O O O K Nb O O O K Nb O O O K Nb O O O K Nb O O O K Nb O O O K Nb O O O K Nb O O O K Nb O O O K Nb O O O K Nb O O O K Nb O O O K Nb O O O K Nb O O O K Nb O O O K Nb O O O K Nb O O O K Nb O O O K Nb O O O K Nb O O O K Nb O O Ni Si Ni Ni Ni Si Ni Ni Ni Si Ni Ni Ni Si Ni Ni Ni Si Ni Ni Ni Si Ni Ni Ni Si Ni Ni Ni Si Ni Ni Ni Si Ni Ni Ni Si Ni Ni Ni Si Ni Ni Ni Si Ni Ni Ni Si Ni Ni Ni Si Ni Ni Ni Si Ni Ni Ni Si Ni Ni Ni Si Ni Ni Ni Si Ni Ni Ni Si Ni Ni Ni Si Ni Ni", "substrate_atoms": 105, "positions_from_the_learned_potential_A": [[-1.98, 7.27, 7.11], [0.0, 0.03, 8.08], [-1.98, 8.4, 8.47], [-3.97, 8.81, 8.37], [-1.98, 7.27, 9.9], [-5.95, 4.51, 9.7], [-3.96, 8.56, 11.26], [-5.93, 5.6, 11.21], [-3.97, 5.79, 11.24], [-5.95, 4.35, 12.63], [-1.98, 7.21, 12.66], [-3.97, 11.39, 14.06], [-1.98, 8.46, 14.06], [-3.97, 8.64, 14.06], [-1.98, 7.21, 15.47], [-5.95, 4.35, 15.5], [-3.97, 8.53, 16.9], [-5.95, 5.61, 16.9], [-3.97, 5.79, 16.9], [-5.95, 4.35, 18.31], [-1.98, 7.21, 18.34], [-3.97, 11.39, 19.75], [-1.98, 8.46, 19.75], [-3.97, 8.64, 19.75], [-1.97, 7.17, 21.17], [-5.97, 4.33, 21.26], [-3.98, 8.6, 22.54], [-5.96, 5.64, 22.6], [-3.97, 5.76, 22.63], [-6.06, 4.51, 24.13], [-2.08, 7.39, 23.92], [-0.07, 0.08, 25.58], [-1.92, 8.49, 25.4], [-3.93, 8.79, 25.9], [-1.79, 6.98, 26.46], [-5.95, 7.27, 7.11], [0.0, 5.73, 8.08], [-5.95, 8.4, 8.47], [-0.0, 3.1, 8.37], [-5.95, 7.27, 9.9], [1.98, 4.51, 9.7], [0.0, 2.86, 11.26], [2.0, 5.6, 11.21], [-0.0, 0.09, 11.24], [1.98, 4.35, 12.63], [-5.95, 7.21, 12.66], [0.0, 5.68, 14.06], [-5.95, 8.46, 14.06], [0.0, 2.94, 14.06], [-5.95, 7.21, 15.47], [1.98, 4.35, 15.5], [0.0, 2.83, 16.9], [1.98, 5.61, 16.9], [-0.0, 0.09, 16.9], [1.98, 4.35, 18.31], [-5.95, 7.21, 18.34], [0.0, 5.68, 19.75], [-5.95, 8.46, 19.75], [0.0, 2.94, 19.75], [-5.94, 7.2, 21.18], [1.99, 4.34, 21.26], [0.02, 2.88, 22.57], [1.99, 5.64, 22.59], [-0.01, 0.17, 22.63], [2.08, 4.43, 24.15], [-5.82, 7.34, 24.01], [0.09, 5.69, 25.45], [-5.95, 8.5, 25.42], [0.02, 3.03, 25.42], [-6.05, 7.09, 26.71], [-1.98, 1.57, 7.11], [-3.96, 5.73, 8.08], [-1.98, 2.7, 8.47], [-3.97, 3.1, 8.37], [-1.98, 1.57, 9.9], [-1.98, 4.51, 9.7], [-3.96, 2.86, 11.26], [-1.97, 5.6, 11.21], [-0.0, 5.79, 11.24], [-1.98, 4.35, 12.63], [-1.98, 1.5, 12.66], [-3.97, 5.68, 14.06], [-1.98, 2.76, 14.06], [-3.97, 2.94, 14.06], [-1.98, 1.5, 15.47], [-1.98, 4.35, 15.5], [0.0, 8.53, 16.9], [-1.98, 5.61, 16.9], [0.0, 5.79, 16.9], [-1.98, 4.35, 18.31], [-1.98, 1.5, 18.34], [-3.97, 5.68, 19.75], [-1.98, 2.76, 19.75], [-3.97, 2.94, 19.75], [-2.0, 1.49, 21.18], [-1.97, 4.34, 21.27], [-3.98, 2.89, 22.55], [-1.99, 5.69, 22.56], [0.01, 5.8, 22.68], [-1.97, 4.52, 24.17], [-2.0, 1.59, 24.03], [-3.96, 5.83, 25.41], [-1.99, 2.89, 25.31], [-4.0, 3.19, 25.37], [-2.2, 1.76, 26.81], [-1.33, 5.35, 38.97], [0.65, 3.93, 38.87], [2.63, 4.64, 37.87], [0.66, 6.06, 37.87], [0.66, 3.92, 36.56], [-1.32, 5.35, 36.61], [0.65, 6.06, 35.39], [2.64, 4.63, 35.39], [-1.33, 5.35, 34.17], [0.66, 3.92, 34.17], [2.62, 4.64, 32.99], [0.64, 6.06, 32.95], [0.65, 3.93, 31.72], [-1.3, 5.34, 31.74], [0.69, 6.07, 30.51], [2.67, 4.62, 30.61], [-1.22, 5.29, 29.22], [0.57, 3.95, 29.2], [2.47, 4.62, 28.24], [0.86, 6.4, 28.18], [-5.29, 8.2, 38.97], [-3.31, 6.78, 38.87], [-1.34, 7.49, 37.87], [-3.3, 8.91, 37.87], [-3.31, 6.77, 36.56], [-5.29, 8.2, 36.61], [-3.31, 8.91, 35.39], [-1.32, 7.48, 35.39], [-5.29, 8.2, 34.17], [-3.31, 6.77, 34.17], [-1.34, 7.49, 32.97], [-3.3, 8.96, 32.91], [-3.37, 6.83, 31.78], [-5.29, 8.2, 31.76], [-3.23, 8.92, 30.41], [-1.4, 7.36, 30.55], [-5.26, 8.21, 29.42], [-3.37, 6.8, 29.27], [-1.46, 7.5, 28.17], [-3.46, 8.98, 27.9], [-3.31, 2.5, 38.97], [-1.33, 1.07, 38.87], [0.65, 1.79, 37.87], [-1.32, 3.21, 37.87], [-1.33, 1.07, 36.56], [-3.31, 2.5, 36.61], [-1.33, 3.21, 35.39], [0.66, 1.78, 35.39], [-3.31, 2.5, 34.17], [-1.33, 1.07, 34.17], [0.66, 1.79, 32.96], [-1.33, 3.22, 32.96], [-1.32, 1.07, 31.77], [-3.31, 2.49, 31.78], [-1.35, 3.19, 30.52], [0.66, 1.79, 30.54], [-3.5, 2.64, 29.49], [-1.22, 1.03, 29.4], [0.72, 1.9, 28.16], [-1.52, 3.01, 28.13], [-7.28, 5.35, 38.97], [-5.29, 3.93, 38.87], [-3.32, 4.64, 37.87], [-5.29, 6.06, 37.87], [-5.29, 3.92, 36.56], [-7.27, 5.35, 36.61], [-5.3, 6.06, 35.39], [-3.3, 4.63, 35.39], [-7.27, 5.35, 34.17], [-5.29, 3.92, 34.17], [-3.31, 4.65, 32.97], [-5.32, 6.03, 32.95], [-5.23, 3.88, 31.67], [-7.26, 5.34, 31.72], [-5.3, 6.0, 30.52], [-3.21, 4.76, 30.58], [-7.32, 5.35, 29.28], [-5.39, 3.95, 29.09], [-3.35, 4.69, 28.24], [-5.32, 6.11, 28.15]], "relaxed_positions_A": [[-1.98, 7.27, 7.11], [0.0, 0.03, 8.08], [-1.98, 8.4, 8.47], [-3.97, 8.81, 8.37], [-1.98, 7.27, 9.9], [-5.95, 4.51, 9.7], [-3.96, 8.56, 11.26], [-5.93, 5.6, 11.21], [-3.97, 5.79, 11.24], [-5.95, 4.35, 12.63], [-1.98, 7.21, 12.66], [-3.97, 11.39, 14.06], [-1.98, 8.46, 14.06], [-3.97, 8.64, 14.06], [-1.98, 7.21, 15.47], [-5.95, 4.35, 15.5], [-3.97, 8.53, 16.9], [-5.95, 5.61, 16.9], [-3.97, 5.79, 16.9], [-5.95, 4.35, 18.31], [-1.98, 7.21, 18.34], [-3.97, 11.39, 19.75], [-1.98, 8.46, 19.75], [-3.97, 8.64, 19.75], [-1.97, 7.16, 21.15], [-5.96, 4.33, 21.24], [-3.97, 8.59, 22.54], [-5.95, 5.64, 22.59], [-3.97, 5.75, 22.62], [-6.04, 4.5, 24.12], [-2.06, 7.37, 23.89], [-0.06, 0.08, 25.57], [-1.93, 8.48, 25.37], [-3.91, 8.78, 25.89], [-1.8, 6.99, 26.45], [-5.95, 7.27, 7.11], [0.0, 5.73, 8.08], [-5.95, 8.4, 8.47], [-0.0, 3.1, 8.37], [-5.95, 7.27, 9.9], [1.98, 4.51, 9.7], [0.0, 2.86, 11.26], [2.0, 5.6, 11.21], [-0.0, 0.09, 11.24], [1.98, 4.35, 12.63], [-5.95, 7.21, 12.66], [0.0, 5.68, 14.06], [-5.95, 8.46, 14.06], [0.0, 2.94, 14.06], [-5.95, 7.21, 15.47], [1.98, 4.35, 15.5], [0.0, 2.83, 16.9], [1.98, 5.61, 16.9], [0.0, 0.09, 16.9], [1.98, 4.35, 18.31], [-5.95, 7.21, 18.34], [0.0, 5.68, 19.75], [-5.95, 8.46, 19.75], [0.0, 2.94, 19.75], [-5.94, 7.19, 21.17], [1.99, 4.34, 21.24], [0.02, 2.87, 22.57], [2.0, 5.65, 22.57], [0.0, 0.15, 22.64], [2.08, 4.42, 24.13], [-5.83, 7.33, 24.0], [0.07, 5.69, 25.41], [-5.95, 8.51, 25.41], [0.02, 3.01, 25.42], [-6.03, 7.08, 26.69], [-1.98, 1.57, 7.11], [-3.96, 5.73, 8.08], [-1.98, 2.7, 8.47], [-3.97, 3.1, 8.37], [-1.98, 1.57, 9.9], [-1.98, 4.51, 9.7], [-3.96, 2.86, 11.26], [-1.97, 5.6, 11.21], [-0.0, 5.79, 11.24], [-1.98, 4.35, 12.63], [-1.98, 1.5, 12.66], [-3.97, 5.68, 14.06], [-1.98, 2.76, 14.06], [-3.97, 2.94, 14.06], [-1.98, 1.5, 15.47], [-1.98, 4.35, 15.5], [0.0, 8.53, 16.9], [-1.98, 5.61, 16.9], [0.0, 5.79, 16.9], [-1.98, 4.35, 18.31], [-1.98, 1.5, 18.34], [-3.97, 5.68, 19.75], [-1.98, 2.76, 19.75], [-3.97, 2.94, 19.75], [-1.99, 1.48, 21.18], [-1.97, 4.33, 21.24], [-3.97, 2.88, 22.54], [-1.97, 5.67, 22.55], [0.01, 5.78, 22.66], [-1.97, 4.5, 24.13], [-2.0, 1.57, 24.0], [-3.94, 5.82, 25.39], [-2.0, 2.87, 25.31], [-3.98, 3.18, 25.4], [-2.16, 1.68, 26.78], [-1.34, 5.35, 38.98], [0.64, 3.93, 38.89], [2.61, 4.64, 37.88], [0.65, 6.06, 37.88], [0.64, 3.92, 36.57], [-1.34, 5.35, 36.63], [0.64, 6.06, 35.4], [2.63, 4.63, 35.41], [-1.34, 5.35, 34.19], [0.64, 3.92, 34.19], [2.6, 4.64, 33.0], [0.62, 6.07, 32.95], [0.63, 3.93, 31.73], [-1.32, 5.35, 31.75], [0.67, 6.06, 30.49], [2.67, 4.61, 30.6], [-1.25, 5.3, 29.2], [0.53, 3.96, 29.26], [2.42, 4.54, 28.23], [0.88, 6.41, 28.15], [-5.31, 8.2, 38.98], [-3.33, 6.78, 38.89], [-1.35, 7.49, 37.88], [-3.32, 8.91, 37.88], [-3.32, 6.78, 36.57], [-5.3, 8.2, 36.63], [-3.33, 8.91, 35.4], [-1.34, 7.48, 35.41], [-5.31, 8.2, 34.19], [-3.32, 6.77, 34.19], [-1.37, 7.49, 32.98], [-3.32, 8.97, 32.92], [-3.4, 6.84, 31.76], [-5.31, 8.2, 31.78], [-3.23, 8.95, 30.39], [-1.41, 7.36, 30.55], [-5.23, 8.17, 29.45], [-3.36, 6.78, 29.28], [-1.45, 7.51, 28.17], [-3.46, 8.97, 27.88], [-3.33, 2.5, 38.98], [-1.34, 1.08, 38.89], [0.63, 1.79, 37.88], [-1.34, 3.21, 37.88], [-1.34, 1.07, 36.57], [-3.32, 2.5, 36.63], [-1.35, 3.21, 35.4], [0.65, 1.78, 35.41], [-3.32, 2.5, 34.19], [-1.34, 1.07, 34.19], [0.65, 1.79, 32.97], [-1.35, 3.22, 32.96], [-1.34, 1.07, 31.77], [-3.33, 2.49, 31.79], [-1.36, 3.2, 30.51], [0.65, 1.8, 30.53], [-3.5, 2.62, 29.5], [-1.24, 1.03, 29.42], [0.77, 1.98, 28.14], [-1.54, 2.99, 28.12], [-7.29, 5.35, 38.98], [-5.31, 3.93, 38.89], [-3.33, 4.64, 37.88], [-5.3, 6.06, 37.88], [-5.31, 3.92, 36.57], [-7.29, 5.35, 36.63], [-5.31, 6.06, 35.4], [-3.32, 4.63, 35.41], [-7.29, 5.35, 34.19], [-5.31, 3.92, 34.19], [-3.33, 4.66, 32.98], [-5.33, 6.03, 32.95], [-5.25, 3.87, 31.69], [-7.28, 5.35, 31.73], [-5.34, 5.97, 30.5], [-3.23, 4.75, 30.58], [-7.37, 5.38, 29.23], [-5.39, 3.94, 29.14], [-3.37, 4.67, 28.24], [-5.33, 6.09, 28.13]], "largest_force_eV_per_A": 0.037}, "notes_on_the_results": {"warnings": ["KNbO₃'s bare levels, and so the dipole, are those of its partly filled plane, and may be far from a real surface's. So may the line-up, where the crystals hardly bond.", "The Fermi level has reached r²SCAN's own conduction band, whose carriers hold it back, so the barriers are less sure. The edges are read just behind the relaxed atoms.", "A negative barrier's size isn't reliable, since the edges were corrected after the charge had settled, and the k-mesh misses the band's extremum. It means that there is little or no barrier, and that the other is about the gap."]}, "run_times": ["structure search with the learned potential PET-MAD and D3 (185 atoms): 329 s on 16 vCPUs (AMD EPYC).", "r²SCAN+rVV10 potentials and edges of a bulk crystal in our DFT code (5 atoms): 8 s on 16 vCPUs (Intel Xeon).", "HSE06 band edges of a bulk crystal in our DFT code (5 atoms): 6 s on 16 vCPUs (AMD EPYC).", "r²SCAN+rVV10 relaxation of a slab in our DFT code, 7 runs (80 to 185 atoms): 51 to 1,283 s each on 16 vCPUs (AMD EPYC, Intel Xeon).", "r²SCAN+rVV10 single point of a slab in our DFT code, 3 runs (185 atoms): 513 to 687 s each on 60 vCPUs (Intel Xeon).", "r²SCAN+rVV10 single point of a slab in our DFT code, 4 runs (80 to 105 atoms): 103 to 217 s each on 16 vCPUs (AMD EPYC, Intel Xeon)."]}